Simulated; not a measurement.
{"material": "Pnma NdRhO₃(001) on P-3m1 Er₂O₂Se(01-11)", "family": "junctions of semiconductors and insulators", "design": {"substrate": "Er2O2Se", "film": "NdRhO3", "fit": 1}, "method": "One abrupt interface between two stoichiometric slabs in vacuum, at 0 K, with the film strained to the substrate. Indices are on the axes of each space group's standard setting. Each crystal was relaxed beforehand in r²SCAN+rVV10 in VASP. The learned potential PET-MAD ranked its faces and endings, and with D3 chose the arrangement, and but for magnetic metals and some other magnets set the film's thinning and inner displacements and each slab's far face, which DFT holds as they are. r²SCAN+rVV10 in our DFT code (PAW, 480 eV, dipole correction) relaxed up to 6 Å on each side of the interface, and the same atoms of each slab alone, for up to three pairs of endings. The values are those of the pair with the highest work of separation less the cost of its two cuts, which is the potential's less what the bare slabs gain in DFT. Band edges are those of the unstrained bulk crystals in HSE06, plus any spin–orbit shift from r²SCAN in VASP, lined up by the atoms' potentials in each slab's middle, and followed to the interface along any field there.", "check_against_measurements": {"summary": "The valence offsets were compared with published measurements on 103 pairs, whatever face was measured, and the conduction offsets on 40, many of them derived from measured gaps. They were 0.91 and 0.93 eV off (root mean square). Half of the valence offsets were within 0.38 eV, but 19 missed by over 1 eV, and the worst by 3.9 eV. Sorted afterwards, those with a face that is said to be made neutral by a partly filled plane, or with a warning of a field, did no better than predicting no change, and those with a gap of over 6 eV were about 1.2 eV off. The work and the dipole are unchecked. About a fifth of the library was added after this comparison: most of its magnets, ordered alloys and semimetals, every crystal of over 24 atoms, and those with Pr, Nd or a noble gas.", "properties": {"valence offset": {"bar": "missed, with a mean error in a change of 0.92 eV, against a bar of 0.35 and 1.76 for predicting no change", "least_change_taken_as_resolved": "0.95 eV"}, "conduction offset": {"bar": "missed, with a mean error in a change of 0.70 eV, against a bar of 0.35 and 1.42 for predicting no change", "least_change_taken_as_resolved": "0.95 eV"}}}, "known_limit": "Where our DFT code holds a lanthanide's 4f shell in the core, it uses pslibrary's PAW files with an added f projector. That projector was set by agreement with VASP, so a repeat in VASP isn't wholly independent.", "warnings": ["The 4f electrons of Nd and Er are held in the core, as for a trivalent atom, by pslibrary's PAW files with an added f projector that was set by agreement with VASP.", "In real NdRhO₃, 4f levels can lie inside this gap, which may then be narrower, and neither code has them.", "Nothing tests how far the two crystals would react in time, or whether this interface could be grown. Other faces, endings or oxygen contents can give very different values."], "caution": "Some of these results are doubtful; see the notes after them.", "substrate": {"formula": "Er2O2Se", "space_group": "P-3m1", "lattice_lengths_A": [3.767, 3.767, 6.712], "face": "(01-11)", "cells_in_the_ending": 1, "outer_planes_before_relaxing": "O, Er₂Se at 0.9 Å, O at 1.7 Å, O at 2.9 Å", "on_the_relaxed_bare_face": "each element's outermost atom lies at a depth of 0.0 Å for O, 0.4 Å for Se and 0.6 Å for Er", "hse06_gap_eV": 2.97, "r2scan_rvv10_gap_without_spin_orbit_coupling_eV": 2.5, "spin_orbit_coupling_included": true, "bare_ionisation_energy_eV": 5.29, "bare_electron_affinity_eV": 2.31}, "film": {"formula": "NdRhO3", "space_group": "Pnma", "lattice_lengths_A": [5.823, 7.769, 5.342], "face": "(001)", "cells_in_the_ending": 1, "outer_planes_before_relaxing": "O₂, O at 0.4 Å, Nd₂Rh₂ at 1.0 Å, O at 1.6 Å", "on_the_relaxed_bare_face": "each element's outermost atom lies at a depth of 0.0 Å for O, 0.5 Å for Nd and 1.0 Å for Rh", "note": "The lattice lengths are the unstrained crystal's, and the bare levels the strained film's.", "hse06_gap_eV": 2.26, "r2scan_rvv10_gap_without_spin_orbit_coupling_eV": 0.92, "spin_orbit_coupling_included": true, "bare_ionisation_energy_eV": 5.78, "bare_electron_affinity_eV": 3.52}, "fit": "2 cells of NdRhO₃(001) on 3 of Er₂O₂Se(01-11), with [1-10] along [10-1-1], in 84.3 Å² and 285 atoms; the film is strained by −2.9% and −3.9% in the plane and +5.0% along its normal", "values": {"valence_offset_eV": -0.88, "conduction_offset_eV": -1.6, "work_of_separation_J_per_m2": 1.21, "shortest_distance_across_A": 2.23, "interface_dipole_eV": -0.39, "alignment": "staggered (type II), with the lower conduction edge in NdRhO₃ and the higher valence edge in Er₂O₂Se"}, "standard_errors": {}, "definitions": {"valence_offset_eV": "The film's valence edge less the substrate's.", "conduction_offset_eV": "The film's conduction edge less the substrate's.", "work_of_separation_J_per_m2": "The energy to part the interface into two relaxed slabs, with the film still strained.", "shortest_distance_across_A": "The shortest distance between an atom of the substrate and one of the film.", "interface_dipole_eV": "How far joining raises the film's levels against the substrate's, from where a common vacuum level puts them."}, "search": ["the learned potential PET-MAD, with D3's dispersion, relaxed 32 placings, and has a work of separation of 1.16 J/m² for this one", "Er₂O₂Se ends, before relaxing and in one cell of its face, in O, Er₂Se at 0.9 Å, O at 1.7 Å, O at 2.9 Å", "NdRhO₃ ends, before relaxing and in one cell of its face, in O₂, O at 0.4 Å, Nd₂Rh₂ at 1.0 Å, O at 1.6 Å", "the potential has no spin, and was given Y in place of Er and La in place of Nd"], "other_endings": [], "bonding": "shortest distance across 2.23 Å (O–Er, the film's atom first); contacts within 1.17 times their covalent radii and 0.7 Å of both atoms' shortest: O–Er 5.9 per nm² at 2.23–2.45 Å, Nd–O 2.4 per nm² at 2.38–2.41 Å, Nd–Se 2.4 per nm² at 3.01–3.18 Å, Rh–Er 2.4 per nm² at 3.66–3.70 Å", "structure": {"cell_A": [[5.651, 7.463, 0.0], [-5.651, 7.463, 0.0], [0.0, 0.0, 60.48]], "symbols": "O Er Se Er O O Er Se Er O O Er Se Er O O Er Se Er O O Er Se Er O O Er Se Er O O Er Se Er O O Er Se Er O O Er Se Er O O Er Se Er O O Er Se Er O O Er Se Er O O Er Se Er O O Er Se Er O O Er Se Er O O Er Se Er O O Er Se Er O O Er Se Er O O Er Se Er O O Er Se Er O O Er Se Er O O O O Nd Rh Rh Nd O O O O O O Nd Rh Rh Nd O O O O O O Nd Rh Rh Nd O O O O O O Nd Rh Rh Nd O O O O O O Nd Rh Rh Nd O O O O O O Nd Rh Rh Nd O O O O O O Nd Rh Rh Nd O O O O O O Nd Rh Rh Nd O O O O O O Nd Rh Rh Nd O O O O O O Nd Rh Rh Nd O O O O O O Nd Rh Rh Nd O O O O O O Nd Rh Rh Nd O O O O O O Nd Rh Rh Nd O O O O O O Nd Rh Rh Nd O O O O O O Nd Rh Rh Nd O O O O O O Nd Rh Rh Nd O O O O O O Nd Rh Rh Nd O O O O O O Nd Rh Rh Nd O O O", "substrate_atoms": 105, "positions_from_the_learned_potential_A": [[-0.0, 11.88, 7.44], [1.88, 10.89, 8.05], [0.0, 8.55, 7.92], [-0.0, 13.83, 8.42], [-3.77, 5.41, 9.17], [1.88, 10.35, 10.25], [-0.0, 9.36, 11.0], [0.0, 14.61, 11.2], [1.88, 12.36, 11.33], [0.0, 11.37, 12.04], [0.0, 8.92, 13.3], [1.88, 7.94, 14.04], [-3.77, 5.71, 14.16], [0.0, 10.93, 14.28], [1.88, 9.96, 15.02], [1.88, 7.49, 16.24], [-3.77, 6.51, 16.97], [0.0, 11.74, 17.09], [1.88, 9.51, 17.22], [0.0, 8.53, 17.95], [-3.77, 6.06, 19.17], [0.0, 12.55, 19.91], [1.88, 10.32, 20.03], [-0.0, 8.08, 20.15], [0.0, 14.57, 20.88], [-0.01, 12.1, 22.12], [1.88, 11.14, 22.86], [-0.0, 8.87, 23.04], [-0.02, 14.14, 23.13], [-3.74, 5.75, 23.83], [1.91, 10.64, 24.97], [0.12, 9.71, 25.98], [-1.8, 7.54, 26.73], [-3.86, 5.39, 26.04], [0.03, 11.77, 26.41], [1.88, 4.42, 7.44], [-1.88, 10.89, 8.05], [-3.77, 8.55, 7.92], [1.88, 6.37, 8.42], [3.77, 5.41, 9.17], [-1.88, 10.35, 10.25], [-3.77, 9.36, 11.0], [1.88, 7.15, 11.2], [-1.88, 12.36, 11.33], [1.88, 3.9, 12.04], [-3.77, 8.92, 13.3], [-1.88, 7.94, 14.04], [3.77, 5.71, 14.16], [1.88, 3.47, 14.28], [-1.88, 9.96, 15.02], [-1.88, 7.49, 16.24], [3.77, 6.51, 16.97], [1.88, 4.28, 17.09], [-1.88, 9.51, 17.22], [-3.77, 8.53, 17.95], [3.77, 6.06, 19.17], [1.88, 5.09, 19.91], [-1.88, 10.32, 20.03], [-3.77, 8.08, 20.15], [1.88, 7.1, 20.88], [1.85, 4.64, 22.14], [-1.9, 11.07, 22.9], [-3.78, 8.87, 23.05], [1.86, 6.66, 23.18], [3.75, 5.64, 23.83], [-1.93, 10.54, 25.08], [-3.83, 9.68, 26.02], [5.52, 7.51, 26.0], [3.79, 5.14, 26.0], [2.01, 4.24, 26.89], [-1.88, 4.42, 7.44], [-0.0, 3.43, 8.05], [3.77, 8.55, 7.92], [-1.89, 6.37, 8.42], [-0.0, 5.41, 9.17], [0.0, 2.88, 10.25], [3.77, 9.36, 11.0], [-1.88, 7.15, 11.2], [0.0, 4.9, 11.33], [-1.88, 3.9, 12.04], [3.77, 8.92, 13.3], [0.0, 0.48, 14.04], [0.0, 5.71, 14.16], [-1.88, 3.47, 14.28], [0.0, 2.49, 15.02], [-0.0, 0.03, 16.24], [0.0, 6.51, 16.97], [-1.88, 4.28, 17.09], [-0.0, 2.04, 17.22], [3.77, 8.53, 17.95], [-0.0, 6.06, 19.17], [-1.88, 5.09, 19.91], [0.0, 2.85, 20.03], [3.77, 8.08, 20.15], [-1.88, 7.1, 20.88], [-1.85, 4.66, 22.13], [0.01, 3.71, 22.98], [3.78, 8.92, 22.96], [-1.85, 6.67, 23.13], [-0.03, 5.72, 23.99], [0.02, 3.27, 25.2], [3.76, 9.77, 25.75], [2.01, 7.47, 25.99], [0.02, 5.18, 26.55], [-2.12, 4.27, 26.77], [3.3, 5.8, 53.04], [-2.35, 9.8, 53.04], [5.3, 7.8, 52.62], [2.07, 4.07, 52.13], [-0.67, 9.59, 52.02], [-0.67, 13.46, 52.01], [2.51, 7.8, 52.14], [-0.43, 4.07, 51.6], [1.15, 6.26, 50.88], [1.14, 9.33, 50.87], [3.97, 6.28, 50.25], [3.96, 9.3, 50.26], [2.44, 4.07, 49.85], [-0.15, 7.8, 49.26], [-3.36, 9.67, 49.18], [2.3, 5.93, 49.18], [-0.82, 11.53, 49.21], [2.18, 7.8, 48.53], [0.59, 5.56, 48.02], [0.58, 2.57, 48.03], [3.43, 5.53, 47.46], [-2.23, 10.06, 47.46], [5.05, 7.8, 46.99], [1.92, 4.07, 46.42], [-0.55, 9.66, 46.34], [-0.55, 13.39, 46.34], [2.62, 7.8, 46.25], [-0.51, 4.07, 45.69], [1.12, 6.33, 45.21], [1.11, 9.27, 45.21], [3.95, 6.33, 44.66], [3.94, 9.27, 44.66], [2.31, 4.07, 44.18], [-0.21, 7.8, 43.61], [-3.38, 9.66, 43.53], [2.27, 5.93, 43.53], [-0.9, 11.53, 43.45], [2.23, 7.8, 42.88], [0.6, 5.53, 42.41], [0.6, 2.59, 42.41], [3.43, 5.53, 41.85], [-2.23, 10.06, 41.85], [5.05, 7.8, 41.38], [1.92, 4.07, 40.81], [-0.55, 9.66, 40.73], [-0.55, 13.39, 40.73], [2.62, 7.8, 40.64], [-0.51, 4.07, 40.08], [1.12, 6.33, 39.6], [1.11, 9.27, 39.6], [3.95, 6.33, 39.05], [3.94, 9.27, 39.05], [2.31, 4.07, 38.57], [-0.21, 7.8, 38.0], [-3.38, 9.66, 37.92], [2.27, 5.93, 37.92], [-0.9, 11.53, 37.84], [2.23, 7.8, 37.27], [0.6, 5.53, 36.8], [0.6, 2.59, 36.8], [3.43, 5.53, 36.24], [-2.23, 10.06, 36.24], [5.05, 7.8, 35.77], [1.92, 4.07, 35.2], [-0.55, 9.66, 35.12], [-0.55, 13.39, 35.12], [2.62, 7.8, 35.03], [-0.51, 4.07, 34.47], [1.13, 6.29, 33.94], [1.12, 9.28, 33.93], [3.95, 6.33, 33.41], [3.93, 9.29, 33.43], [2.41, 4.1, 32.92], [-0.27, 7.79, 32.32], [-3.37, 9.69, 32.32], [2.26, 5.95, 32.21], [-0.91, 11.56, 32.17], [2.08, 7.79, 31.5], [0.57, 5.52, 31.17], [0.69, 2.55, 31.18], [3.37, 5.7, 30.45], [-2.28, 10.04, 30.61], [5.19, 7.73, 29.81], [1.95, 4.05, 29.36], [-0.53, 9.75, 29.47], [-0.45, 13.2, 29.38], [2.58, 7.79, 29.21], [-0.46, 4.14, 28.76], [1.03, 6.24, 28.46], [1.07, 9.57, 28.23], [-2.35, 5.8, 53.04], [3.3, 9.8, 53.04], [-0.35, 7.8, 52.62], [2.07, 11.53, 52.13], [-0.67, 2.13, 52.02], [-0.67, 6.0, 52.01], [-3.14, 7.8, 52.14], [-0.43, 11.53, 51.6], [-4.5, 6.26, 50.88], [1.14, 1.87, 50.87], [-1.68, 6.28, 50.25], [-1.69, 9.3, 50.26], [2.44, 11.53, 49.85], [-0.15, 0.34, 49.26], [2.3, 9.67, 49.18], [-3.35, 5.93, 49.18], [-0.82, 4.07, 49.21], [-3.47, 7.8, 48.53], [0.59, 13.02, 48.02], [0.58, 10.03, 48.03], [-2.22, 5.53, 47.46], [3.42, 10.06, 47.46], [-0.6, 7.8, 46.99], [1.92, 11.53, 46.42], [-0.55, 2.2, 46.34], [-0.55, 5.93, 46.34], [-3.03, 7.8, 46.25], [-0.51, 11.53, 45.69], [-4.53, 6.33, 45.21], [1.11, 1.8, 45.21], [-1.71, 6.33, 44.66], [-1.71, 9.27, 44.66], [2.31, 11.53, 44.18], [-0.21, 0.33, 43.61], [2.27, 9.66, 43.53], [-3.38, 5.93, 43.53], [-0.9, 4.07, 43.45], [-3.42, 7.8, 42.88], [0.6, 12.99, 42.41], [0.6, 10.06, 42.41], [-2.22, 5.53, 41.85], [3.42, 10.06, 41.85], [-0.6, 7.8, 41.38], [1.92, 11.53, 40.81], [-0.55, 2.2, 40.73], [-0.55, 5.93, 40.73], [-3.03, 7.8, 40.64], [-0.51, 11.53, 40.08], [-4.53, 6.33, 39.6], [1.11, 1.8, 39.6], [-1.71, 6.33, 39.05], [-1.71, 9.27, 39.05], [2.31, 11.53, 38.57], [-0.21, 0.33, 38.0], [2.27, 9.66, 37.92], [-3.38, 5.93, 37.92], [-0.9, 4.07, 37.84], [-3.42, 7.8, 37.27], [0.6, 12.99, 36.8], [0.6, 10.06, 36.8], [-2.22, 5.53, 36.24], [3.42, 10.06, 36.24], [-0.6, 7.8, 35.77], [1.92, 11.53, 35.2], [-0.55, 2.2, 35.12], [-0.55, 5.93, 35.12], [-3.03, 7.8, 35.03], [-0.51, 11.53, 34.47], [-4.54, 6.3, 34.0], [1.12, 1.84, 33.99], [-1.7, 6.27, 33.45], [-1.67, 9.28, 33.48], [2.35, 11.49, 32.9], [-0.28, 0.38, 32.21], [2.24, 9.63, 32.21], [-3.42, 5.9, 32.29], [-0.92, 4.0, 32.17], [-3.51, 7.8, 31.74], [0.53, 13.16, 31.24], [0.53, 9.97, 31.2], [-2.31, 5.53, 30.62], [3.45, 9.9, 30.53], [-0.9, 7.88, 30.04], [2.56, 11.42, 28.99], [-0.53, 2.15, 29.22], [-0.56, 6.03, 29.57], [-3.44, 7.74, 29.44], [-1.0, 11.49, 28.79], [-4.33, 5.83, 28.37], [1.22, 1.98, 28.19]], "relaxed_positions_A": [[-0.0, 11.88, 7.44], [1.88, 10.89, 8.05], [0.0, 8.55, 7.92], [-0.0, 13.83, 8.42], [-3.77, 5.41, 9.17], [1.88, 10.35, 10.25], [-0.0, 9.36, 11.0], [0.0, 14.61, 11.2], [1.88, 12.36, 11.33], [0.0, 11.37, 12.04], [0.0, 8.92, 13.3], [1.88, 7.94, 14.04], [-3.77, 5.71, 14.16], [0.0, 10.93, 14.28], [1.88, 9.96, 15.02], [1.88, 7.49, 16.24], [-3.77, 6.51, 16.97], [0.0, 11.74, 17.09], [1.88, 9.51, 17.22], [0.0, 8.53, 17.95], [-3.77, 6.06, 19.17], [0.0, 12.55, 19.91], [1.88, 10.32, 20.03], [0.0, 8.08, 20.15], [0.0, 14.57, 20.88], [0.0, 12.1, 22.09], [1.89, 11.15, 22.79], [0.0, 8.86, 23.01], [-0.02, 14.12, 23.07], [-3.73, 5.77, 23.75], [1.93, 10.66, 24.88], [0.15, 9.75, 25.86], [-1.7, 7.57, 26.78], [-3.85, 5.39, 25.9], [0.06, 11.8, 26.26], [1.88, 4.42, 7.44], [-1.88, 10.89, 8.05], [-3.77, 8.55, 7.92], [1.88, 6.37, 8.42], [3.77, 5.41, 9.17], [-1.88, 10.35, 10.25], [-3.77, 9.36, 11.0], [1.88, 7.15, 11.2], [-1.88, 12.36, 11.33], [1.88, 3.9, 12.04], [-3.77, 8.92, 13.3], [-1.88, 7.94, 14.04], [3.77, 5.71, 14.16], [1.88, 3.47, 14.28], [-1.88, 9.96, 15.02], [-1.88, 7.49, 16.24], [3.77, 6.51, 16.97], [1.88, 4.28, 17.09], [-1.88, 9.51, 17.22], [-3.77, 8.53, 17.95], [3.77, 6.06, 19.17], [1.88, 5.09, 19.91], [-1.88, 10.32, 20.03], [-3.77, 8.08, 20.15], [1.88, 7.1, 20.88], [1.86, 4.64, 22.12], [-1.89, 11.07, 22.85], [-3.77, 8.86, 23.05], [1.87, 6.65, 23.12], [3.76, 5.64, 23.75], [-1.91, 10.55, 25.02], [-3.8, 9.73, 25.92], [5.53, 7.52, 26.0], [3.81, 5.15, 25.88], [2.04, 4.28, 26.77], [-1.88, 4.42, 7.44], [-0.0, 3.43, 8.05], [3.77, 8.55, 7.92], [-1.89, 6.37, 8.42], [-0.0, 5.41, 9.17], [0.0, 2.88, 10.25], [3.77, 9.36, 11.0], [-1.88, 7.15, 11.2], [0.0, 4.9, 11.33], [-1.88, 3.9, 12.04], [3.77, 8.92, 13.3], [0.0, 0.48, 14.04], [0.0, 5.71, 14.16], [-1.88, 3.47, 14.28], [0.0, 2.49, 15.02], [0.0, 0.03, 16.24], [0.0, 6.51, 16.97], [-1.88, 4.28, 17.09], [0.0, 2.04, 17.22], [3.77, 8.53, 17.95], [0.0, 6.06, 19.17], [-1.88, 5.09, 19.91], [0.0, 2.85, 20.03], [3.77, 8.08, 20.15], [-1.88, 7.1, 20.88], [-1.84, 4.66, 22.1], [0.03, 3.71, 22.92], [3.8, 8.91, 22.92], [-1.84, 6.66, 23.05], [-0.02, 5.72, 23.93], [0.05, 3.26, 25.13], [3.78, 9.79, 25.61], [2.05, 7.49, 25.89], [0.05, 5.19, 26.38], [-2.1, 4.3, 26.6], [3.21, 5.82, 52.71], [-2.44, 9.82, 52.71], [5.21, 7.82, 52.29], [1.98, 4.09, 51.8], [-0.76, 9.62, 51.68], [-0.76, 13.48, 51.68], [2.42, 7.82, 51.81], [-0.53, 4.09, 51.27], [1.06, 6.28, 50.55], [1.05, 9.35, 50.54], [3.88, 6.3, 49.92], [3.87, 9.32, 49.92], [2.34, 4.09, 49.52], [-0.24, 7.82, 48.93], [-3.45, 9.69, 48.85], [2.2, 5.95, 48.85], [-0.91, 11.55, 48.88], [2.09, 7.82, 48.2], [0.5, 5.58, 47.69], [0.49, 2.59, 47.69], [3.33, 5.56, 47.13], [-2.32, 10.08, 47.13], [4.96, 7.82, 46.66], [1.83, 4.09, 46.09], [-0.64, 9.68, 46.01], [-0.64, 13.42, 46.01], [2.53, 7.82, 45.92], [-0.6, 4.09, 45.36], [1.03, 6.35, 44.88], [1.02, 9.29, 44.88], [3.85, 6.35, 44.33], [3.85, 9.29, 44.33], [2.22, 4.09, 43.85], [-0.3, 7.82, 43.28], [-3.47, 9.68, 43.2], [2.18, 5.95, 43.2], [-0.99, 11.55, 43.12], [2.14, 7.82, 42.55], [0.51, 5.55, 42.08], [0.51, 2.62, 42.08], [3.33, 5.56, 41.52], [-2.32, 10.08, 41.52], [4.96, 7.82, 41.05], [1.83, 4.09, 40.48], [-0.64, 9.68, 40.4], [-0.64, 13.42, 40.4], [2.53, 7.82, 40.31], [-0.6, 4.09, 39.75], [1.03, 6.35, 39.27], [1.02, 9.29, 39.27], [3.85, 6.35, 38.72], [3.85, 9.29, 38.72], [2.22, 4.09, 38.24], [-0.3, 7.82, 37.67], [-3.47, 9.68, 37.59], [2.18, 5.95, 37.59], [-0.99, 11.55, 37.51], [2.14, 7.82, 36.94], [0.51, 5.55, 36.47], [0.51, 2.62, 36.47], [3.33, 5.56, 35.91], [-2.32, 10.08, 35.91], [4.96, 7.82, 35.44], [1.83, 4.09, 34.87], [-0.64, 9.68, 34.79], [-0.64, 13.42, 34.79], [2.53, 7.82, 34.7], [-0.6, 4.09, 34.13], [1.06, 6.32, 33.67], [1.05, 9.31, 33.66], [3.84, 6.38, 33.1], [3.83, 9.29, 33.11], [2.35, 4.13, 32.64], [-0.31, 7.81, 32.14], [-3.46, 9.71, 32.04], [2.17, 5.98, 31.93], [-1.06, 11.58, 31.88], [1.93, 7.81, 31.22], [0.43, 5.55, 30.95], [0.55, 2.59, 30.96], [3.35, 5.74, 30.21], [-2.35, 10.07, 30.35], [5.28, 7.76, 29.66], [1.88, 4.13, 29.18], [-0.57, 9.7, 29.26], [-0.38, 13.28, 29.17], [2.58, 7.81, 29.01], [-0.45, 4.15, 28.53], [1.02, 6.27, 28.3], [1.12, 9.57, 28.11], [-2.44, 5.82, 52.71], [3.21, 9.82, 52.71], [-0.44, 7.82, 52.29], [1.98, 11.55, 51.8], [-0.76, 2.15, 51.68], [-0.76, 6.02, 51.68], [-3.23, 7.82, 51.81], [-0.53, 11.55, 51.27], [-4.59, 6.28, 50.55], [1.05, 1.89, 50.54], [-1.77, 6.3, 49.92], [-1.78, 9.32, 49.92], [2.34, 11.55, 49.52], [-0.24, 0.36, 48.93], [2.2, 9.69, 48.85], [-3.45, 5.95, 48.85], [-0.91, 4.09, 48.88], [-3.56, 7.82, 48.2], [0.5, 13.04, 47.69], [0.49, 10.05, 47.69], [-2.32, 5.56, 47.13], [3.33, 10.08, 47.13], [-0.69, 7.82, 46.66], [1.83, 11.55, 46.09], [-0.64, 2.22, 46.01], [-0.64, 5.95, 46.01], [-3.12, 7.82, 45.92], [-0.6, 11.55, 45.36], [-4.62, 6.35, 44.88], [1.02, 1.82, 44.88], [-1.8, 6.35, 44.33], [-1.8, 9.29, 44.33], [2.22, 11.55, 43.85], [-0.3, 0.36, 43.28], [2.18, 9.68, 43.2], [-3.47, 5.95, 43.2], [-0.99, 4.09, 43.12], [-3.51, 7.82, 42.55], [0.51, 13.02, 42.08], [0.51, 10.08, 42.08], [-2.32, 5.56, 41.52], [3.33, 10.08, 41.52], [-0.69, 7.82, 41.05], [1.83, 11.55, 40.48], [-0.64, 2.22, 40.4], [-0.64, 5.95, 40.4], [-3.12, 7.82, 40.31], [-0.6, 11.55, 39.75], [-4.62, 6.35, 39.27], [1.02, 1.82, 39.27], [-1.8, 6.35, 38.72], [-1.8, 9.29, 38.72], [2.22, 11.55, 38.24], [-0.3, 0.36, 37.67], [2.18, 9.68, 37.59], [-3.47, 5.95, 37.59], [-0.99, 4.09, 37.51], [-3.51, 7.82, 36.94], [0.51, 13.02, 36.47], [0.51, 10.08, 36.47], [-2.32, 5.56, 35.91], [3.33, 10.08, 35.91], [-0.69, 7.82, 35.44], [1.83, 11.55, 34.87], [-0.64, 2.22, 34.79], [-0.64, 5.95, 34.79], [-3.12, 7.82, 34.7], [-0.6, 11.55, 34.13], [-4.61, 6.32, 33.71], [1.05, 1.87, 33.71], [-1.82, 6.31, 33.14], [-1.79, 9.29, 33.17], [2.31, 11.5, 32.63], [-0.3, 0.39, 32.03], [2.15, 9.66, 31.93], [-3.51, 5.9, 32.02], [-1.05, 4.02, 31.9], [-3.63, 7.81, 31.5], [0.4, 13.17, 31.05], [0.41, 10.03, 30.98], [-2.36, 5.47, 30.4], [3.42, 9.88, 30.27], [-0.95, 7.87, 29.93], [2.58, 11.42, 28.75], [-0.48, 2.17, 29.04], [-0.63, 6.05, 29.3], [-3.4, 7.76, 29.26], [-0.84, 11.51, 28.69], [-4.26, 5.85, 28.22], [1.31, 2.03, 28.07]], "largest_force_eV_per_A": 0.044}, "notes_on_the_results": {"warnings": ["Alone, the slab of NdRhO₃ has states deep in its gap, as a face that isn't fully reconstructed does. Its bare levels, the dipole and the work may therefore be far from a real surface's, and so may the line-up where the crystals hardly bond.", "The joined cell has next to no gap in r²SCAN, so the offsets depend on how the states there are filled."]}, "run_times": ["structure search with the learned potential PET-MAD and D3 (285 atoms): 601 s on 16 vCPUs (AMD EPYC).", "r²SCAN+rVV10 potentials and edges of a bulk crystal in our DFT code, 2 runs (5 to 20 atoms): 4 to 7 s each on 16 vCPUs (AMD EPYC).", "HSE06 band edges of a bulk crystal in our DFT code (5 atoms): 28 s on 16 vCPUs (AMD EPYC).", "HSE06 band edges of a bulk crystal in our DFT code (20 atoms): 101 s on 60 vCPUs (Intel Xeon).", "r²SCAN+rVV10 relaxation of a slab in our DFT code, 3 runs (105 to 285 atoms): 92 to 1,742 s each on 16 vCPUs (AMD EPYC, Intel Xeon).", "r²SCAN+rVV10 single point of a slab in our DFT code (285 atoms): 1,125 s on 60 vCPUs (Intel Xeon).", "r²SCAN+rVV10 single point of a slab in our DFT code, 2 runs (105 to 180 atoms): 153 to 346 s each on 16 vCPUs (AMD EPYC, Intel Xeon)."]}